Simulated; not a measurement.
{"material": "Pm-3m Ni₃Si(111) on C2/c Ta₂O₅(100)", "family": "metals on semiconductors and insulators", "design": {"substrate": "Ta2O5", "film": "Ni3Si", "fit": 1}, "method": "One abrupt interface between two stoichiometric slabs in vacuum, at 0 K, with the film strained to the substrate. Indices are on the axes of each space group's standard setting. Each crystal was relaxed beforehand in r²SCAN+rVV10 in VASP. The learned potential PET-MAD ranked its faces and endings, and with D3 chose the arrangement, and but for magnetic metals and some other magnets set the film's thinning and inner displacements and each slab's far face, which DFT holds as they are. r²SCAN+rVV10 in our DFT code (PAW, 480 eV, dipole correction) relaxed up to 6 Å on each side of the interface, and the same atoms of each slab alone, for up to three pairs of endings. The values are those of the pair with the highest work of separation less the cost of its two cuts, which is the potential's less what the bare slabs gain in DFT. Band edges are those of the unstrained bulk crystals in HSE06, plus any spin–orbit shift from r²SCAN in VASP, lined up by the atoms' potentials in each slab's middle, and followed to the interface along any field there.", "check_against_measurements": {"summary": "The barriers were compared with published measurements on 249 pairs, whatever face was measured and with a pair's two barriers related by its measured gap, and were 0.45 eV off for electrons and 0.53 for holes (root mean square), with the largest misses on wide gaps. Their differences between two substrates under one metal beat predicting none, though for electrons only narrowly without the gaps of over 5 eV, but those between two metals on one substrate didn't: they were 0.44 eV off against 0.38, though 70% of those measured at 0.2 eV or more had the right sign. The works were compared with those of 62 pairs, mostly from liquid drops on ceramics or glass and then raised by 28% (the median by which the solid metals' calculated surface energies exceed their liquids' measured surface tensions), and were 0.76 J/m² too high on average, most of all on nitrides, SiC and diamond, and their differences were worse than predicting none (1.04 against 0.54 J/m²). The dipole is unchecked. Where two metals' barriers were calculated to differ by 0.65 eV or more, the measured difference was typically a third of that, so a ranking of metals is the calculation's, and may not hold in real contacts. The 25 electron barriers that were calculated at 0.6 eV or less, with 1.5 eV or more for holes, were 0.5 eV too low on average. About a fifth of the library was added after this comparison: most of its magnets, ordered alloys and semimetals, every crystal of over 24 atoms, and those with Pr, Nd or a noble gas. Eleven electron barriers with those metals, seven of them Cr's, were then 0.77 eV off, or 0.43 without Cr on BN, which was 2.2 eV too low. Three more were stopped unfinished.", "properties": {"electron barrier": {"bar": "missed, with an error in a change of substrate of 0.63 eV, against a bar of 0.40 and 1.31 for predicting no change", "least_change_taken_as_resolved": "0.65 eV"}, "hole barrier": {"bar": "missed, with an error in a change of substrate of 0.80 eV, against a bar of 0.40 and 1.71 for predicting no change", "least_change_taken_as_resolved": "0.8 eV"}}, "failed": {"a barrier's change between two metals on one substrate": "an error of 0.44 eV, against a bar of 0.40 and 0.38 for predicting no change", "work of separation": "an error in a change of 1.04 J/m², against a bar of 0.45 and 0.54 for predicting no change"}}, "known_limit": "Against measurements of liquid metals on crystals with a gap, this method's works of separation did worse than predicting no change. They are those of ideal, clean faces, and can be many times the measured ones, above all on diamond, SiC and nitrides. Our DFT code often warns that a k-mesh, which is shifted off Γ, lacks the crystal's symmetry. For 107 bulk crystals with that warning, the HSE06 gaps were within 0.1 eV of VASP's. Its effect on the slabs is untested.", "warnings": ["This is the B form of Ta₂O₅, which is made under pressure, and not the form of usual films.", "Nothing tests how far the two crystals would react in time, or whether this interface could be grown. Other faces, endings or oxygen contents can give very different values."], "substrate": {"formula": "Ta2O5", "space_group": "C2/c", "lattice_lengths_A": [12.798, 4.838, 5.511], "face": "(100)", "cells_in_the_ending": 1, "outer_planes_before_relaxing": "O₂, Ta₂ at 0.8 Å, O₂ at 1.2 Å, O₂ at 2.5 Å", "on_the_relaxed_bare_face": "each element's outermost atom lies at a depth of 0.0 Å for O and 0.8 Å for Ta", "hse06_gap_eV": 4.69, "r2scan_rvv10_gap_without_spin_orbit_coupling_eV": 3.68, "spin_orbit_coupling_included": true, "bare_ionisation_energy_eV": 8.87, "bare_electron_affinity_eV": 4.18}, "film": {"formula": "Ni3Si", "space_group": "Pm-3m", "lattice_lengths_A": [3.458, 3.458, 3.458], "face": "(111)", "cells_in_the_ending": 1, "outer_planes_before_relaxing": "Ni₃Si, Ni₃Si at 2.0 Å", "on_the_relaxed_bare_face": "each element's outermost atom lies at a depth of 0.0 Å for Si and 0.0 Å for Ni", "note": "The lattice lengths are the unstrained crystal's, and the bare levels the strained film's.", "bare_work_function_eV": 5.23}, "fit": "4 cells of Ni₃Si(111) on 3 of Ta₂O₅(100), with [10-1] along [010], in 80.0 Å² and 222 atoms; the film is strained by −1.1% and −2.4% in the plane and +1.2% along its normal", "values": {"electron_barrier_eV": 0.71, "hole_barrier_eV": 3.98, "work_of_separation_J_per_m2": 0.96, "shortest_distance_across_A": 1.77, "interface_dipole_eV": 0.35}, "standard_errors": {}, "definitions": {"electron_barrier_eV": "The substrate's conduction edge less the Fermi level.", "hole_barrier_eV": "The Fermi level less the substrate's valence edge.", "work_of_separation_J_per_m2": "The energy to part the interface into two relaxed slabs, with the film still strained.", "shortest_distance_across_A": "The shortest distance between an atom of the substrate and one of the film.", "interface_dipole_eV": "How far joining raises the film's levels against the substrate's, from where a common vacuum level puts them."}, "search": ["the learned potential PET-MAD, with D3's dispersion, relaxed 32 placings, and has a work of separation of 1.06 J/m² for this one", "Ta₂O₅ ends, before relaxing and in one cell of its face, in O₂, Ta₂ at 0.8 Å, O₂ at 1.2 Å, O₂ at 2.5 Å", "Ni₃Si ends, before relaxing and in one cell of its face, in Ni₃Si, Ni₃Si at 2.0 Å"], "other_endings": [], "bonding": "shortest distance across 1.77 Å (Si–O, the film's atom first); contacts within 1.17 times their covalent radii and 0.7 Å of both atoms' shortest: Si–O 1.3 per nm² at 1.77 Å, Ni–O 6.3 per nm² at 1.95–2.02 Å, Ni–Ta 8.8 per nm² at 2.80–3.43 Å, Si–Ta 2.5 per nm² at 3.13–3.15 Å", "structure": {"cell_A": [[4.838, 0.0, 0.0], [0.0, 16.533, 0.0], [0.0, 0.0, 43.2]], "symbols": "O O Ta Ta O O O O O O Ta Ta O O O O Ta Ta O O O O O O Ta Ta O O O O Ta Ta O O O O O O Ta Ta O O O O Ta Ta O O O O O O Ta Ta O O O O Ta Ta O O O O O O Ta Ta O O O O Ta Ta O O O O O O Ta Ta O O O O Ta Ta O O O O O O Ta Ta O O O O Ta Ta O O O O O O Ta Ta O O O O Ta Ta O O O O O O Ta Ta O O Ni Ni Ni Si Ni Ni Ni Si Ni Ni Ni Si Ni Ni Ni Si Ni Ni Ni Si Ni Ni Ni Si Ni Ni Ni Si Ni Ni Ni Si Ni Ni Ni Si Ni Ni Ni Si Ni Ni Ni Si Ni Ni Ni Si Ni Ni Ni Si Ni Ni Ni Si Ni Ni Ni Si Ni Ni Ni Si Ni Ni Ni Si Ni Ni Ni Si Ni Ni Ni Si Ni Ni Ni Si Ni Ni Ni Si Ni Ni Ni Si Ni Ni Ni Si Ni Ni Ni Si", "substrate_atoms": 126, "positions_from_the_learned_potential_A": [[0.14, 5.14, 6.82], [4.69, 2.39, 6.82], [1.07, 3.65, 7.63], [3.75, 0.89, 7.63], [2.27, 2.12, 7.64], [2.56, 4.88, 7.64], [4.34, 0.99, 9.43], [0.49, 3.74, 9.43], [2.7, 2.86, 10.76], [2.14, 0.11, 10.76], [3.64, 1.34, 11.16], [1.2, 4.09, 11.16], [4.49, 5.05, 11.97], [0.35, 2.29, 11.97], [2.77, 1.22, 13.08], [2.07, 3.98, 13.08], [3.61, 4.94, 13.89], [1.23, 2.19, 13.89], [4.56, 3.41, 14.28], [0.27, 0.66, 14.28], [1.96, 2.55, 15.63], [2.88, 5.3, 15.63], [0.27, 4.44, 16.97], [4.56, 1.68, 16.97], [1.23, 2.91, 17.36], [3.61, 0.15, 17.36], [2.07, 1.12, 18.17], [2.77, 3.88, 18.17], [0.35, 2.8, 19.3], [4.49, 0.04, 19.29], [1.21, 0.98, 20.06], [3.63, 3.74, 20.07], [2.14, 4.98, 20.51], [2.71, 2.22, 20.49], [4.35, 4.11, 21.85], [0.52, 1.36, 21.83], [2.81, 0.46, 23.35], [2.14, 3.18, 23.41], [3.7, 4.25, 23.59], [1.2, 1.51, 23.56], [4.58, 2.61, 24.35], [0.17, 5.52, 24.35], [0.14, 10.65, 6.82], [4.69, 7.9, 6.82], [1.07, 9.16, 7.63], [3.75, 6.4, 7.63], [2.27, 7.63, 7.64], [2.56, 10.39, 7.64], [4.34, 6.5, 9.43], [0.49, 9.25, 9.43], [2.7, 8.37, 10.76], [2.14, 5.62, 10.76], [3.64, 6.85, 11.16], [1.2, 9.61, 11.16], [4.49, 10.56, 11.97], [0.35, 7.8, 11.97], [2.77, 6.73, 13.08], [2.07, 9.49, 13.08], [3.61, 10.45, 13.89], [1.23, 7.7, 13.89], [4.56, 8.93, 14.28], [0.27, 6.17, 14.28], [1.96, 8.06, 15.63], [2.88, 10.81, 15.63], [0.27, 9.95, 16.97], [4.56, 7.19, 16.97], [1.23, 8.42, 17.36], [3.61, 5.66, 17.36], [2.07, 6.63, 18.17], [2.77, 9.39, 18.17], [0.35, 8.31, 19.3], [4.49, 5.56, 19.3], [1.2, 6.49, 20.09], [3.63, 9.24, 20.05], [2.12, 10.48, 20.5], [2.71, 7.72, 20.5], [4.32, 9.64, 21.82], [0.52, 6.9, 21.86], [2.64, 5.89, 23.45], [2.09, 8.74, 23.42], [3.64, 9.89, 23.54], [1.19, 7.06, 23.62], [4.45, 8.2, 24.42], [0.29, 10.93, 24.3], [0.14, 16.16, 6.82], [4.69, 13.41, 6.82], [1.07, 14.67, 7.63], [3.75, 11.91, 7.63], [2.27, 13.14, 7.64], [2.56, 15.9, 7.64], [4.34, 12.01, 9.43], [0.49, 14.76, 9.43], [2.7, 13.89, 10.76], [2.14, 11.13, 10.76], [3.64, 12.36, 11.16], [1.2, 15.12, 11.16], [4.49, 16.07, 11.97], [0.35, 13.31, 11.97], [2.77, 12.24, 13.08], [2.07, 15.0, 13.08], [3.61, 15.97, 13.89], [1.23, 13.21, 13.89], [4.56, 14.44, 14.28], [0.27, 11.68, 14.28], [1.96, 13.57, 15.63], [2.88, 16.33, 15.63], [0.27, 15.46, 16.97], [4.56, 12.7, 16.97], [1.23, 13.93, 17.36], [3.61, 11.17, 17.36], [2.07, 12.14, 18.17], [2.77, 14.9, 18.17], [0.35, 13.82, 19.28], [4.48, 11.07, 19.29], [1.21, 12.0, 20.04], [3.63, 14.75, 20.04], [2.15, 16.0, 20.5], [2.7, 13.24, 20.5], [4.39, 15.13, 21.79], [0.46, 12.41, 21.8], [2.69, 11.51, 23.38], [2.21, 14.2, 23.43], [3.74, 15.34, 23.52], [1.12, 12.61, 23.51], [4.62, 13.74, 24.37], [0.44, 16.36, 24.28], [0.1, 15.7, 36.37], [1.3, 13.65, 36.37], [2.5, 15.7, 36.38], [3.72, 13.64, 36.37], [0.08, 12.96, 34.37], [3.71, 15.02, 34.37], [2.5, 12.96, 34.37], [1.3, 15.02, 34.41], [2.5, 14.34, 32.37], [3.71, 12.28, 32.37], [0.09, 14.34, 32.38], [1.3, 12.28, 32.37], [0.11, 15.75, 30.33], [1.29, 13.66, 30.39], [2.52, 15.71, 30.36], [3.73, 13.67, 30.42], [0.09, 12.99, 28.4], [3.74, 15.04, 28.35], [2.53, 13.02, 28.45], [1.25, 15.05, 28.25], [2.46, 14.39, 26.34], [3.65, 12.26, 26.43], [0.04, 14.26, 26.27], [1.39, 12.31, 26.59], [2.52, 3.3, 36.37], [3.72, 1.25, 36.37], [0.08, 3.3, 36.38], [1.3, 1.24, 36.37], [2.5, 0.56, 34.37], [1.29, 2.62, 34.37], [0.08, 0.56, 34.37], [3.72, 2.63, 34.41], [0.08, 1.95, 32.37], [1.3, 16.41, 32.37], [2.51, 1.94, 32.38], [3.72, 16.41, 32.37], [2.49, 3.32, 30.38], [3.69, 1.26, 30.34], [0.07, 3.32, 30.37], [1.28, 1.26, 30.39], [2.39, 0.52, 28.35], [1.28, 2.64, 28.38], [0.01, 0.64, 28.27], [3.7, 2.65, 28.38], [0.1, 2.09, 26.2], [1.15, 16.44, 26.16], [2.52, 1.92, 26.38], [3.59, 16.42, 26.47], [0.1, 7.43, 36.37], [1.3, 5.38, 36.37], [2.5, 7.43, 36.38], [3.72, 5.37, 36.37], [0.08, 4.69, 34.37], [3.71, 6.76, 34.37], [2.5, 4.69, 34.37], [1.3, 6.76, 34.41], [2.5, 6.08, 32.37], [3.71, 4.01, 32.37], [0.09, 6.08, 32.38], [1.3, 4.01, 32.37], [0.14, 7.48, 30.29], [1.29, 5.39, 30.39], [2.55, 7.43, 30.36], [3.74, 5.41, 30.39], [0.1, 4.73, 28.39], [3.76, 6.8, 28.28], [2.52, 4.75, 28.44], [1.3, 6.78, 28.27], [2.54, 6.09, 26.3], [3.66, 4.02, 26.46], [0.14, 5.97, 26.24], [1.39, 4.02, 26.53], [2.52, 11.57, 36.37], [3.72, 9.51, 36.37], [0.08, 11.57, 36.38], [1.3, 9.5, 36.37], [2.5, 8.83, 34.37], [1.29, 10.89, 34.37], [0.08, 8.82, 34.37], [3.72, 10.89, 34.41], [0.08, 10.21, 32.37], [1.3, 8.14, 32.37], [2.51, 10.21, 32.38], [3.72, 8.14, 32.37], [2.51, 11.58, 30.38], [3.73, 9.52, 30.34], [0.09, 11.59, 30.38], [1.3, 9.52, 30.38], [2.43, 8.8, 28.42], [1.31, 10.89, 28.39], [4.84, 8.9, 28.17], [3.74, 10.92, 28.36], [0.26, 10.37, 26.19], [1.38, 8.13, 26.32], [2.68, 10.11, 26.42], [3.79, 8.11, 26.1]], "relaxed_positions_A": [[0.14, 5.14, 6.82], [4.69, 2.39, 6.82], [1.07, 3.65, 7.63], [3.75, 0.89, 7.63], [2.27, 2.12, 7.64], [2.56, 4.88, 7.64], [4.34, 0.99, 9.43], [0.49, 3.74, 9.43], [2.7, 2.86, 10.76], [2.14, 0.11, 10.76], [3.64, 1.34, 11.16], [1.2, 4.09, 11.16], [4.49, 5.05, 11.97], [0.35, 2.29, 11.97], [2.77, 1.22, 13.08], [2.07, 3.98, 13.08], [3.61, 4.94, 13.89], [1.23, 2.19, 13.89], [4.56, 3.41, 14.28], [0.27, 0.66, 14.28], [1.96, 2.55, 15.63], [2.88, 5.3, 15.63], [0.27, 4.44, 16.97], [4.56, 1.68, 16.97], [1.23, 2.91, 17.36], [3.61, 0.15, 17.36], [2.07, 1.12, 18.17], [2.77, 3.88, 18.17], [0.34, 2.8, 19.28], [4.49, 0.05, 19.27], [1.19, 1.02, 20.09], [3.63, 3.79, 20.1], [2.14, 5.0, 20.51], [2.69, 2.25, 20.49], [4.36, 4.08, 21.86], [0.48, 1.34, 21.83], [2.8, 0.46, 23.35], [2.11, 3.17, 23.43], [3.68, 4.25, 23.62], [1.19, 1.51, 23.58], [4.54, 2.58, 24.34], [0.17, 5.49, 24.29], [0.14, 10.65, 6.82], [4.69, 7.9, 6.82], [1.07, 9.16, 7.63], [3.75, 6.4, 7.63], [2.27, 7.63, 7.64], [2.56, 10.39, 7.64], [4.34, 6.5, 9.43], [0.49, 9.25, 9.43], [2.7, 8.37, 10.76], [2.14, 5.62, 10.76], [3.64, 6.85, 11.16], [1.2, 9.61, 11.16], [4.49, 10.56, 11.97], [0.35, 7.8, 11.97], [2.77, 6.73, 13.08], [2.07, 9.49, 13.08], [3.61, 10.45, 13.89], [1.23, 7.7, 13.89], [4.56, 8.93, 14.28], [0.27, 6.17, 14.28], [1.96, 8.06, 15.63], [2.88, 10.81, 15.63], [0.27, 9.95, 16.97], [4.56, 7.19, 16.97], [1.23, 8.42, 17.36], [3.61, 5.66, 17.36], [2.07, 6.63, 18.17], [2.77, 9.39, 18.17], [0.35, 8.32, 19.29], [4.49, 5.56, 19.3], [1.16, 6.54, 20.17], [3.64, 9.26, 20.08], [2.13, 10.51, 20.48], [2.7, 7.75, 20.49], [4.32, 9.66, 21.82], [0.51, 6.9, 21.88], [2.62, 5.87, 23.41], [2.01, 8.78, 23.32], [3.57, 9.88, 23.55], [1.23, 7.06, 23.74], [4.34, 8.15, 24.29], [0.27, 10.93, 24.24], [0.14, 16.16, 6.82], [4.69, 13.41, 6.82], [1.07, 14.67, 7.63], [3.75, 11.91, 7.63], [2.27, 13.14, 7.64], [2.56, 15.9, 7.64], [4.34, 12.01, 9.43], [0.49, 14.76, 9.43], [2.7, 13.89, 10.76], [2.14, 11.13, 10.76], [3.64, 12.36, 11.16], [1.2, 15.12, 11.16], [4.49, 16.07, 11.97], [0.35, 13.31, 11.97], [2.77, 12.24, 13.08], [2.07, 15.0, 13.08], [3.61, 15.97, 13.89], [1.23, 13.21, 13.89], [4.56, 14.44, 14.28], [0.27, 11.68, 14.28], [1.96, 13.57, 15.63], [2.88, 16.33, 15.63], [0.27, 15.46, 16.97], [4.56, 12.7, 16.97], [1.23, 13.93, 17.36], [3.61, 11.17, 17.36], [2.07, 12.14, 18.17], [2.77, 14.9, 18.17], [0.35, 13.83, 19.26], [4.48, 11.08, 19.27], [1.19, 12.02, 20.06], [3.63, 14.79, 20.07], [2.15, 16.02, 20.48], [2.69, 13.26, 20.48], [4.39, 15.13, 21.8], [0.44, 12.43, 21.79], [2.67, 11.52, 23.37], [2.22, 14.18, 23.4], [3.72, 15.34, 23.53], [1.1, 12.6, 23.52], [4.63, 13.76, 24.37], [0.43, 16.34, 24.27], [0.16, 15.7, 36.41], [1.35, 13.65, 36.41], [2.55, 15.7, 36.41], [3.77, 13.64, 36.41], [0.13, 12.96, 34.41], [3.76, 15.03, 34.41], [2.55, 12.96, 34.4], [1.35, 15.03, 34.44], [2.55, 14.35, 32.41], [3.77, 12.28, 32.41], [0.14, 14.35, 32.41], [1.35, 12.28, 32.41], [0.17, 15.76, 30.33], [1.34, 13.67, 30.41], [2.58, 15.71, 30.38], [3.78, 13.67, 30.46], [0.16, 13.0, 28.4], [3.79, 15.05, 28.36], [2.6, 13.02, 28.47], [1.3, 15.05, 28.29], [2.5, 14.35, 26.38], [3.75, 12.21, 26.49], [0.06, 14.25, 26.28], [1.48, 12.28, 26.61], [2.58, 3.3, 36.41], [3.77, 1.25, 36.41], [0.14, 3.3, 36.41], [1.35, 1.24, 36.41], [2.55, 0.56, 34.41], [1.34, 2.63, 34.41], [0.13, 0.56, 34.4], [3.77, 2.63, 34.44], [0.13, 1.95, 32.41], [1.35, 16.41, 32.41], [2.56, 1.95, 32.41], [3.77, 16.41, 32.41], [2.54, 3.33, 30.39], [3.75, 1.26, 30.35], [0.12, 3.33, 30.38], [1.33, 1.27, 30.44], [2.41, 0.52, 28.39], [1.32, 2.64, 28.38], [0.04, 0.65, 28.24], [3.74, 2.66, 28.42], [0.18, 2.1, 26.18], [1.19, 16.43, 26.14], [2.59, 1.91, 26.42], [3.6, 16.39, 26.5], [0.16, 7.44, 36.41], [1.35, 5.38, 36.41], [2.55, 7.43, 36.41], [3.77, 5.37, 36.41], [0.13, 4.7, 34.41], [3.76, 6.76, 34.41], [2.55, 4.69, 34.4], [1.35, 6.76, 34.44], [2.55, 6.08, 32.41], [3.77, 4.01, 32.41], [0.14, 6.08, 32.41], [1.35, 4.01, 32.41], [0.21, 7.5, 30.27], [1.34, 5.4, 30.42], [2.63, 7.42, 30.41], [3.79, 5.42, 30.42], [0.15, 4.75, 28.41], [3.79, 6.82, 28.28], [2.58, 4.77, 28.46], [1.33, 6.79, 28.27], [2.61, 6.08, 26.31], [3.74, 4.02, 26.49], [0.2, 5.98, 26.22], [1.46, 4.04, 26.54], [2.58, 11.57, 36.41], [3.77, 9.52, 36.41], [0.14, 11.57, 36.41], [1.35, 9.51, 36.41], [2.55, 8.83, 34.41], [1.34, 10.89, 34.41], [0.13, 8.83, 34.4], [3.77, 10.89, 34.44], [0.13, 10.21, 32.41], [1.35, 8.14, 32.41], [2.56, 10.21, 32.41], [3.77, 8.14, 32.41], [2.56, 11.58, 30.4], [3.81, 9.52, 30.37], [0.14, 11.59, 30.39], [1.36, 9.52, 30.43], [2.44, 8.8, 28.49], [1.35, 10.89, 28.37], [4.84, 8.93, 28.1], [3.77, 10.91, 28.43], [0.42, 10.35, 26.09], [1.48, 8.1, 26.32], [2.83, 10.04, 26.46], [3.91, 8.06, 26.0]], "largest_force_eV_per_A": 0.04}, "run_times": ["structure search with the learned potential PET-MAD and D3 (222 atoms): 438 s on 16 vCPUs (Intel Xeon).", "r²SCAN+rVV10 potentials and edges of a bulk crystal in our DFT code (14 atoms): 9 s on 16 vCPUs (Intel Xeon).", "HSE06 band edges of a bulk crystal in our DFT code (14 atoms): 10 s on 16 vCPUs (AMD EPYC).", "r²SCAN+rVV10 relaxation of a slab in our DFT code, 3 runs (96 to 222 atoms): 192 to 2,616 s each on 16 vCPUs (Intel Xeon).", "r²SCAN+rVV10 single point of a slab in our DFT code (222 atoms): 614 s on 60 vCPUs (Intel Xeon).", "r²SCAN+rVV10 single point of a slab in our DFT code, 2 runs (96 to 126 atoms): 120 to 160 s each on 16 vCPUs (Intel Xeon)."]}